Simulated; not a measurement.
{"property": "nucleation of a metal on a surface: a small cluster", "metal": "Pt", "atoms": 2, "substrate": "bare Ge(100), with buckled dimers (p(2×2))", "series": ["Pt clusters on bare Ge(100), with buckled dimers (p(2×2)), by the number of atoms", "Clusters of 2 atoms on bare Ge(100), with buckled dimers (p(2×2)), by the metal", "Clusters of 2 Pt atoms, by the substrate"], "slab": "The slab was cut from the bulk crystal, with 7 atomic layers and an H-capped back. The lowest 2 layers and their H are held. Its cell has 72 atoms. The p(2×2) buckling stands in for the real face's closely related c(4×2).", "method": "Plane-wave PAW DFT, with a dipole correction, a 2×2 k-mesh shifted off Γ and 0.03 eV of Gaussian smearing, from which the energies are extrapolated to none. r²SCAN+rVV10 (cutoff 570 eV) chose the structures. PBEsol (510 eV) and rev-vdW-DF2 (510 eV) relaxed those again wherever they give a value, with no wider search. All are on r²SCAN+rVV10's lattice. HSE06+D3(BJ) (510 eV) gives single points on r²SCAN+rVV10's structures. In the DFT code each final energy had a search for lower electronic states with collinear spins, which doesn't try every magnetic order. There is no spin–orbit, zero-point or thermal term, and no vibrations were calculated. The free atom is in each method's lowest state, which needn't be the real atom's.", "search": "The learned potentials PET-MAD-S v1.6.0 and PET-OMat-S v1.0.0 (with D3) and a third one relaxed 486 random, grown and altered starts, some of them as deep as the lone adatom, and any that split or came within 4.3 Å of its periodic image was dropped. r²SCAN+rVV10 at 450 eV on a 1×1 k-mesh shifted off Γ began to relax 16 of their low structures, and went on with 4, of which 2 had the full settings. A potential also chose some of the relaxations' steps, but every structure here ends on DFT's own forces (at most 0.06 eV/Å, or 0.08 in the other relaxed methods). The lone adatom was relaxed from a structure that another search had found.", "definitions": "On the learned potentials most of this metal's clusters break bonds of this surface, so flat and heaped ones aren't compared. The energies are of the lowest structure that was met by relaxing clusters onto the surface, and include any reaction, so the binding against free atoms is only a lower bound. A positive binding is a gain.", "known_errors": "This method missed our own marks against measurements. In r²SCAN+rVV10, dimers' binding on metals had a median error of 47% (0.09 eV; always guessing the measured median gives 34%), too strong in 6 of 14, with the right sign in 10 of 11 changes over 0.1 eV. Lone atoms' binding, nearly all on metals, had a median error of 26% (0.53 eV; always guessing the measured median gives 15%), too strong in 21 of 26, with the right sign in 48 of 62 changes over 0.1 eV. Whether the flat cluster of six is the lower gave the observed wetting in 50 of 59 pairs, and wrongly said 'wets' in 9 and 'does not wet' in 0, while guessing that metals alone are wetted gets 50. No nitride, silica or passivated face was among these. A search of twice the effort from another seed, on 5 random pairs of this sort, ended over 0.1 eV lower for 3 of 10 structures and as much higher for 1 (by at most 0.6 eV, or 4% of that one's binding against free atoms).", "doubts": ["Some of these results are doubtful; see the notes after them."], "energies_eV": {"binding per atom, against lone adatoms": {"r²SCAN+rVV10": 0.06, "PBEsol": 0.16, "rev-vdW-DF2": 0.01, "HSE06+D3(BJ)": 0.18}, "energy per atom over the bulk metal": {"r²SCAN+rVV10": 0.12, "PBEsol": -0.01, "rev-vdW-DF2": 0.01}, "binding per atom, against free atoms": {"r²SCAN+rVV10": 5.99, "PBEsol": 6.43, "rev-vdW-DF2": 5.9, "HSE06+D3(BJ)": 5.55}}, "agreement_on_the_sign": {"binding per atom, against lone adatoms": "too close to tell, as a value is within 0.04 eV of zero"}, "structures_in_r²SCAN+rVV10": {"surface_cell_ang": [[11.31, 0.0], [0.0, 11.31]], "lowest": {"shape": "a line", "distances_between_neighbours_ang": [2.75], "each_atom's_nearest_in_the_slab_ang": ["Ge 2.41, Ge 2.43, Ge 2.43, Ge 2.44", "Ge 2.47, Ge 2.53, Ge 2.54, Ge 2.74"], "heights_over_the_clean_slab's_highest_atom_but_H_ang": [-0.35, -0.64], "slab_bonds_parted": {"Ge–Ge": 2}, "largest_move_of_a_slab_atom_but_H_ang": 2.57, "bader_charge_e": -1.36, "atoms'_Hirshfeld_moments_muB": [0.0, 0.0], "moment_of_the_cell_muB": 0.0, "highest_filled_and_lowest_empty_level_on_the_mesh_from_the_vacuum_eV": [-4.67, -4.35], "binding_within_the_cluster_lifted_off_and_frozen_eV": 2.53, "binding_of_that_frozen_cluster_to_the_slab_eV": 9.46, "distance_to_its_periodic_image_ang": 9.1, "atoms_from_its_middle_ang": ["Pt -1.15 0.73 0.15", "Pt 1.15 -0.73 -0.15"], "nearest_slab_atoms_ang": ["Ge -3.02 2.23 -0.10", "Ge 0.80 1.14 1.52", "Ge -2.36 -0.99 -1.08", "Ge 0.44 1.88 -1.31", "Ge 2.31 -2.90 0.01", "Ge 3.47 -0.87 -1.15", "Ge 1.84 0.30 -2.58"]}}, "states_in_HSE06+D3(BJ)": {"lowest": {"moment_of_the_cell_muB": 0.0, "highest_filled_and_lowest_empty_level_on_the_mesh_from_the_vacuum_eV": [-4.69, -4.14]}, "clean slab": {"band_edges_from_the_vacuum_on_a_2x2_mesh_through_Gamma_eV": [-5.05, -4.41]}}, "lone_adatom": {"binding_against_the_free_atom_eV": {"r²SCAN+rVV10": 5.93, "PBEsol": 6.27, "rev-vdW-DF2": 5.89, "HSE06+D3(BJ)": 5.37}, "in_r²SCAN+rVV10": {"each_atom's_nearest_in_the_slab_ang": ["Ge 2.36, Ge 2.40, Ge 2.44, Ge 2.45"], "heights_over_the_clean_slab's_highest_atom_but_H_ang": [-0.24], "slab_bonds_parted": {"Ge–Ge": 2}, "largest_move_of_a_slab_atom_but_H_ang": 2.38, "bader_charge_e": -0.79, "atoms'_Hirshfeld_moments_muB": [0.0], "moment_of_the_cell_muB": 0.0, "highest_filled_and_lowest_empty_level_on_the_mesh_from_the_vacuum_eV": [-5.03, -4.67]}}, "free_atom's_unpaired_electrons": {"r²SCAN+rVV10": 2.0, "PBEsol": 2.0, "rev-vdW-DF2": 2.0, "HSE06+D3(BJ)": 2.0}, "bulk_metal_cohesive_energy_eV": {"r²SCAN+rVV10": 6.11, "PBEsol": 6.41, "rev-vdW-DF2": 5.9}, "clean_slab_in_r²SCAN+rVV10": {"band_edges_from_the_vacuum_on_a_2x2_mesh_through_Gamma_eV": [-4.95, -4.65]}, "notes_on_the_results": {"doubts": ["Under the lowest cluster, a slab atom over 4.5 Å away moved by 1.0 Å, so its energy may include a change of the surface itself.", "An atom of the lowest cluster lies 0.6 Å below the slab's highest atom but H, and so in the surface or a hollow of it.", "On the learned potentials, bonds of the slab parted under 88% of the clusters of four that were let down on it. Such structures are many, so a lower one may well have been missed, for the lone adatom too.", "The program questioned the state or energy of the free atom in PBEsol (fractionally_occupied_shell) and the free atom in rev-vdW-DF2 (fractionally_occupied_shell)."]}, "run_times": ["relaxations with a learned potential, and not DFT, 3 runs (73 to 74 atoms): 5 to 16 s each on one shared H100.", "search for a cluster's structures on the learned potential PET-MAD-S v1.6.0, 2 runs (73 to 74 atoms): 363 to 421 s each on 8 vCPUs (AMD EPYC, Intel Xeon).", "search for a cluster's structures on the learned potential PET-OMat-S v1.0.0, 2 runs (73 to 74 atoms): 341 to 358 s each on 8 vCPUs (AMD EPYC, Intel Xeon).", "r²SCAN+rVV10 points of a first look at a cluster, in the DFT code, 9 runs (73 to 74 atoms): 153 to 373 s each on 8 vCPUs (AMD EPYC 9755, Intel Xeon).", "r²SCAN+rVV10 points of a first look at a cluster (first steps chosen on PET-MAD-S v1.6.0, corrected to them), in the DFT code, 4 runs (73 to 74 atoms): 163 to 466 s each on 8 vCPUs (AMD EPYC 9755).", "r²SCAN+rVV10 points of a first look at a cluster (first steps chosen on PET-OMat-S v1.0.0, corrected to them), in the DFT code, 3 runs (73 to 74 atoms): 191 to 444 s each on 8 vCPUs (AMD EPYC 9755).", "r²SCAN+rVV10 points that relax a cluster (first steps chosen on PET-OMat-S v1.0.0, corrected to them), in the DFT code, 2 runs (73 to 74 atoms): 108 to 130 s each on 8 vCPUs (AMD EPYC 9755).", "r²SCAN+rVV10 points that relax a cluster, with the search for lower states (first steps chosen on PET-OMat-S v1.0.0, corrected to them), in the DFT code (74 atoms): 835 s on 16 vCPUs (Intel Xeon).", "search for a cluster's structures at the lone adatom's depth, on the learned potential PET-MAD-S v1.6.0, 2 runs (74 atoms): 197 to 225 s each on 16 vCPUs (AMD EPYC).", "search for a cluster's structures at the lone adatom's depth, on the learned potential PET-OMat-S v1.0.0, 2 runs (74 atoms): 89 to 142 s each on 16 vCPUs (AMD EPYC, Intel Xeon).", "r²SCAN+rVV10 points of a first look at a cluster (first steps chosen on PET-MAD-S v1.6.0, corrected to them), in the DFT code, 3 runs (74 atoms): 21 to 22 s each on one H100.", "r²SCAN+rVV10 points of a first look at a cluster (first steps chosen on PET-OMat-S v1.0.0, corrected to them), in the DFT code, 4 runs (74 atoms): 18 to 32 s each on one H100.", "r²SCAN+rVV10 points that relax a cluster (first steps chosen on PET-OMat-S v1.0.0, corrected to them), in the DFT code, 2 runs (74 atoms): 21 to 22 s each on one H100.", "r²SCAN+rVV10 points that relax a cluster (first steps chosen on PET-MAD-S v1.6.0, corrected to them), in the DFT code (74 atoms): 16 s on one H100.", "r²SCAN+rVV10 points that relax a cluster, with the search for lower states (first steps chosen on PET-OMat-S v1.0.0, corrected to them), in the DFT code (74 atoms): 42 s on one H100.", "PBEsol points that relax a cluster, with the search for lower states (first steps chosen on PET-OMat-S v1.0.0, corrected to them), in the DFT code (74 atoms): 30 s on one H100.", "rev-vdW-DF2 points that relax a cluster, with the search for lower states (first steps chosen on PET-OMat-S v1.0.0, corrected to them), in the DFT code (74 atoms): 30 s on one H100.", "HSE06+D3(BJ) single point of a cluster on its slab, with the search for lower states, in the DFT code, 2 runs (73 to 74 atoms): 55 to 64 s each on one H100.", "r²SCAN+rVV10 single points of a cluster lifted off its slab, with the search for lower states, in the DFT code (2 atoms): 20 s on one H100.", "r²SCAN+rVV10 relaxation of a clean slab (72 atoms): 172 s on 16 vCPUs (AMD EPYC).", "test of whether clusters break a slab's bonds, on the learned potential PET-MAD-S v1.6.0 (76 atoms): 229 s on 4 vCPUs (AMD EPYC).", "test of whether clusters break a slab's bonds, on the learned potential PET-OMat-S v1.0.0 (76 atoms): 222 s on 4 vCPUs (AMD EPYC).", "drawing of a cluster's random starts, 5 runs (73 to 75 atoms): 4 to 5 s each on 4 vCPUs (AMD EPYC, Intel Xeon).", "r²SCAN+rVV10 points that relax a cluster, in the DFT code (73 atoms): 102 s on 8 vCPUs (Intel Xeon).", "r²SCAN+rVV10 points that relax a cluster (first steps chosen on PET-MAD-S v1.6.0, corrected to them), in the DFT code (73 atoms): 216 s on 8 vCPUs (AMD EPYC 9755).", "r²SCAN+rVV10 points that relax a cluster, with the search for lower states, in the DFT code (73 atoms): 464 s on 16 vCPUs (Intel Xeon).", "PBEsol relaxation of a clean slab, 2 runs (72 atoms): 30 to 645 s each on 16 vCPUs (AMD EPYC, Intel Xeon).", "PBEsol points that relax a cluster, with the search for lower states, in the DFT code (73 atoms): 377 s on 16 vCPUs (Intel Xeon).", "rev-vdW-DF2 relaxation of a clean slab, 2 runs (72 atoms): 38 to 236 s each on 16 vCPUs (AMD EPYC).", "rev-vdW-DF2 points that relax a cluster, with the search for lower states, in the DFT code (73 atoms): 231 s on 16 vCPUs (AMD EPYC).", "HSE06+D3(BJ) single point of a cluster on its slab, with the search for lower states, in the DFT code (73 atoms): 2,448 s on 32 vCPUs (AMD EPYC 9755).", "r²SCAN+rVV10 points that relax a cluster, with the search for lower states, in the DFT code (73 atoms): 21 s on one H100.", "PBEsol points that relax a cluster, with the search for lower states, in the DFT code (73 atoms): 19 s on one H100.", "rev-vdW-DF2 points that relax a cluster, with the search for lower states, in the DFT code (73 atoms): 20 s on one H100.", "r²SCAN+rVV10 single point of a clean slab, with the search for lower states, in the DFT code (72 atoms): 270 s on 16 vCPUs (Intel Xeon).", "r²SCAN+rVV10 states of a free atom in the DFT code (1 atoms): 323 s on 8 vCPUs (AMD EPYC).", "r²SCAN+rVV10 relaxation of a bulk metal in the DFT code (1 atoms): 10 s on 8 vCPUs (AMD EPYC).", "r²SCAN+rVV10 single point of a clean slab, for its band edges, in the DFT code (72 atoms): 9 s on one H200.", "PBEsol single point of a clean slab, with the search for lower states, in the DFT code (72 atoms): 320 s on 16 vCPUs (Intel Xeon).", "PBEsol states of a free atom in the DFT code (1 atoms): 22 s on 8 vCPUs (AMD EPYC).", "PBEsol relaxation of a bulk metal in the DFT code (1 atoms): 7 s on 8 vCPUs (AMD EPYC).", "rev-vdW-DF2 single point of a clean slab, with the search for lower states, in the DFT code (72 atoms): 114 s on 16 vCPUs (AMD EPYC).", "rev-vdW-DF2 states of a free atom in the DFT code (1 atoms): 52 s on 8 vCPUs (AMD EPYC).", "rev-vdW-DF2 relaxation of a bulk metal in the DFT code (1 atoms): 14 s on 8 vCPUs (AMD EPYC).", "HSE06+D3(BJ) single point of a clean slab, with the search for lower states, in the DFT code (72 atoms): 42 s on one H200.", "HSE06+D3(BJ) states of a free atom in the DFT code (1 atoms): 70 s on 8 vCPUs (AMD EPYC).", "HSE06+D3(BJ) single point of a clean slab, for its band edges, in the DFT code (72 atoms): 19 s on one H200."]}